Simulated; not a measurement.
{"series": "Wet etching by HO₂⁻, as an oxidant, with 3 further water molecules: M(OH)₂(H₂O)–AsH₂", "what_changes": "the element M", "about": "These values are gathered from the members' own records, and the series may have further members that aren't given here. A pair of members is compared in the methods that have both. The methods disagree on it if two put it in opposite orders, each by more than any stated margin, and it's otherwise too close to tell if one is within that margin. Signs are counted likewise. A percentage is null where the mean size is within the margin. Agreement between methods doesn't show that they're right.", "quantities": [{"quantity": "the free-energy barrier at 25 °C, in kJ/mol, as the largest rise from the separate reactants, their complex or an intermediate", "methods_and_checks": ["Each cluster is a free molecule, whose name gives the bond that breaks after a dash, or as atoms 1 and 2 of its SMILES, and one step's rate isn't a film's etch rate. The functionals' values are def2-TZVPD single points by PySCF 2.15.1, in SMD water unless another continuum is named, on B3LYP-D4's structures, which a learned potential proposed, and with B3LYP-D4's vibrations. Any CCSD(T) is Psi4 1.11's DLPNO, with MP2's correction to the basis limit and ωB97M-V's solvation. The separate reactants are the cluster alone, and the etchant with its waters, each at 1 mol/L but for water, which is pure. Every method's barrier is along the path whose top is the lowest found by ωB97M-V, though it may start from a minimum beside that path, and every method's highest free energy is on that same path, which needn't be the lowest by the other methods. These calculations missed their check against measurements. ωB97M-V's barriers are 13 kJ/mol (17%) off on average for molecules in water, and order 49 of 53 clearly different pairs rightly, but its differences are about as far off as the measured ones are large. Against films' etch rates it's 27 kJ/mol (30%) off for Si, Ge and their compounds, and 44 (54%) too low for metals' oxides. It orders only 24 of 35 clear pairs of films rightly, and wrongly makes nitride faster than silica in dilute HF, and Ge slower than Si in H₂O₂.", "A metal starts with at most four neighbours here, fewer than it has in many solids, and so may react far more easily than its film. Its levels include its uptake of water, which is taken to be fast, so they aren't like for like with a nonmetal's. It can take up only the case's own few waters, which it shares with any second metal, so it may still have too few.", "In our oxidations by peroxides, ωB97M-V is on average 14 kJ/mol (about 12% of the barrier) above CCSD(T) at 100 highest saddles whose O–O is over 1.7 Å, by up to 49, but on average level with it at 292 shorter ones. So a barrier with a long O–O is probably too high, and its choice between two mechanisms with unlike O–O lengths is unreliable.", "The products' complex is the lowest oxidised form that was found, which may lie further steps beyond the last saddle."], "members": [{"member": "Ga(OH)₂(H₂O)–AsH₂", "note": "Oxidation in several steps.", "ωB97M-V": 103.0, "PBE0-D3(BJ)": 84.9, "r²SCAN-D4": 56.6, "LC-ωPBE-D3(BJ)": 120.7, "ωB97M-V in C-PCM": 108.1}, {"member": "In(OH)₂(H₂O)–AsH₂", "note": "Oxidation in several steps.", "ωB97M-V": 115.3, "PBE0-D3(BJ)": 93.8, "r²SCAN-D4": 65.5, "LC-ωPBE-D3(BJ)": 130.6, "ωB97M-V in C-PCM": 119.6}], "agreement": {"margin": 4.0, "all methods": {"on_each_member's_sign": {"agree": 2, "disagree": 0}, "on_each_pair's_order": {"agree": 1, "disagree": 0}}, "PBE0-D3(BJ) against ωB97M-V": {"on_each_member's_sign": {"agree": 2, "disagree": 0}, "on_each_pair's_order": {"agree": 1, "disagree": 0}, "mean_difference": -19.8, "mean_absolute_difference_as_percent_of_the_mean_size": 18.1, "mean_absolute_difference_in_changes_between_members_as_percent_of_their_mean_size": 27.6}, "r²SCAN-D4 against ωB97M-V": {"on_each_member's_sign": {"agree": 2, "disagree": 0}, "on_each_pair's_order": {"agree": 1, "disagree": 0}, "mean_difference": -48.1, "mean_absolute_difference_as_percent_of_the_mean_size": 44.1, "mean_absolute_difference_in_changes_between_members_as_percent_of_their_mean_size": 27.6}, "LC-ωPBE-D3(BJ) against ωB97M-V": {"on_each_member's_sign": {"agree": 2, "disagree": 0}, "on_each_pair's_order": {"agree": 1, "disagree": 0}, "mean_difference": 16.5, "mean_absolute_difference_as_percent_of_the_mean_size": 15.1, "mean_absolute_difference_in_changes_between_members_as_percent_of_their_mean_size": 19.5}, "ωB97M-V in C-PCM against ωB97M-V": {"on_each_member's_sign": {"agree": 2, "disagree": 0}, "on_each_pair's_order": {"agree": 1, "disagree": 0}, "mean_difference": 4.7, "mean_absolute_difference_as_percent_of_the_mean_size": 4.3, "mean_absolute_difference_in_changes_between_members_as_percent_of_their_mean_size": 6.5}}}, {"quantity": "the path's highest free energy above the separate reactants at 25 °C, in kJ/mol", "methods_and_checks": ["Each cluster is a free molecule, whose name gives the bond that breaks after a dash, or as atoms 1 and 2 of its SMILES, and one step's rate isn't a film's etch rate. The functionals' values are def2-TZVPD single points by PySCF 2.15.1, in SMD water unless another continuum is named, on B3LYP-D4's structures, which a learned potential proposed, and with B3LYP-D4's vibrations. Any CCSD(T) is Psi4 1.11's DLPNO, with MP2's correction to the basis limit and ωB97M-V's solvation. The separate reactants are the cluster alone, and the etchant with its waters, each at 1 mol/L but for water, which is pure. Every method's barrier is along the path whose top is the lowest found by ωB97M-V, though it may start from a minimum beside that path, and every method's highest free energy is on that same path, which needn't be the lowest by the other methods. These calculations missed their check against measurements. ωB97M-V's barriers are 13 kJ/mol (17%) off on average for molecules in water, and order 49 of 53 clearly different pairs rightly, but its differences are about as far off as the measured ones are large. Against films' etch rates it's 27 kJ/mol (30%) off for Si, Ge and their compounds, and 44 (54%) too low for metals' oxides. It orders only 24 of 35 clear pairs of films rightly, and wrongly makes nitride faster than silica in dilute HF, and Ge slower than Si in H₂O₂.", "A metal starts with at most four neighbours here, fewer than it has in many solids, and so may react far more easily than its film. Its levels include its uptake of water, which is taken to be fast, so they aren't like for like with a nonmetal's. It can take up only the case's own few waters, which it shares with any second metal, so it may still have too few.", "In our oxidations by peroxides, ωB97M-V is on average 14 kJ/mol (about 12% of the barrier) above CCSD(T) at 100 highest saddles whose O–O is over 1.7 Å, by up to 49, but on average level with it at 292 shorter ones. So a barrier with a long O–O is probably too high, and its choice between two mechanisms with unlike O–O lengths is unreliable.", "The products' complex is the lowest oxidised form that was found, which may lie further steps beyond the last saddle."], "members": [{"member": "Ga(OH)₂(H₂O)–AsH₂", "ωB97M-V": 72.3, "PBE0-D3(BJ)": 49.3, "r²SCAN-D4": 17.5, "LC-ωPBE-D3(BJ)": 91.6, "ωB97M-V in C-PCM": 55.4}, {"member": "In(OH)₂(H₂O)–AsH₂", "ωB97M-V": 91.9, "PBE0-D3(BJ)": 64.4, "r²SCAN-D4": 33.6, "LC-ωPBE-D3(BJ)": 108.0, "ωB97M-V in C-PCM": 73.1}], "agreement": {"margin": 4.0, "all methods": {"on_each_member's_sign": {"agree": 2, "disagree": 0}, "on_each_pair's_order": {"agree": 1, "disagree": 0}}, "PBE0-D3(BJ) against ωB97M-V": {"on_each_member's_sign": {"agree": 2, "disagree": 0}, "on_each_pair's_order": {"agree": 1, "disagree": 0}, "mean_difference": -25.2, "mean_absolute_difference_as_percent_of_the_mean_size": 30.8, "mean_absolute_difference_in_changes_between_members_as_percent_of_their_mean_size": 23.0}, "r²SCAN-D4 against ωB97M-V": {"on_each_member's_sign": {"agree": 2, "disagree": 0}, "on_each_pair's_order": {"agree": 1, "disagree": 0}, "mean_difference": -56.5, "mean_absolute_difference_as_percent_of_the_mean_size": 68.9, "mean_absolute_difference_in_changes_between_members_as_percent_of_their_mean_size": 17.9}, "LC-ωPBE-D3(BJ) against ωB97M-V": {"on_each_member's_sign": {"agree": 2, "disagree": 0}, "on_each_pair's_order": {"agree": 1, "disagree": 0}, "mean_difference": 17.7, "mean_absolute_difference_as_percent_of_the_mean_size": 21.6, "mean_absolute_difference_in_changes_between_members_as_percent_of_their_mean_size": 16.3}, "ωB97M-V in C-PCM against ωB97M-V": {"on_each_member's_sign": {"agree": 2, "disagree": 0}, "on_each_pair's_order": {"agree": 1, "disagree": 0}, "mean_difference": -17.9, "mean_absolute_difference_as_percent_of_the_mean_size": 21.7, "mean_absolute_difference_in_changes_between_members_as_percent_of_their_mean_size": 9.7}}}]}